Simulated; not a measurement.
{"series": "Adsorption of the hydrides of Si, P, S and Cl on bare anatase TiO₂(101)", "what_changes": "the element", "about": "These values are gathered from the members' own records, and the series may have further members that aren't given here. A pair of members is compared in the methods that have both. The methods disagree on it if two put it in opposite orders, each by more than any stated margin, and it's otherwise too close to tell if one is within that margin. Signs are counted likewise. A percentage is null where the mean size is within the margin. Agreement between methods doesn't show that they're right.", "quantities": [{"quantity": "adsorption energy, in eV", "methods_and_checks": ["Plane-wave PAW DFT, with one adsorbate in a periodic slab's cell. A learned potential proposed the poses, r²SCAN+rVV10 relaxed the best, and the other functionals took its lowest structure, which they relaxed again on metals and left as it was elsewhere, so another form may be lower in them. Each value is for the lowest structure found in which the adsorbate stays whole, counted from the clean slab and the free adsorbate, and is negative for binding. A member that reacted in every start, or in effect in its lowest structure, is missing. Reactions weren't searched for and no barrier was calculated, so a member with no remark on a lower product may be only metastable too. Members can also differ in their cell, as each one's coverage shows, and unlike surfaces in their slab's thickness and in how fully they're ended."], "members": [{"member": "SiH4", "note": "0.9 per nm²; H partly bonded to the surface's Ti at 2.25 Å; its class is unchecked against measurements", "r²SCAN+rVV10": -0.34, "rev-vdW-DF2": -0.28, "RPBE-D3": -0.3, "HSE06-D3": -0.43, "ωB97M-V": -0.35}, {"member": "H2S", "note": "0.9 per nm²; S bonded to the surface's Ti at 2.79 Å, hydrogen-bonded; its class is unchecked against measurements", "r²SCAN+rVV10": -0.75, "rev-vdW-DF2": -0.66, "RPBE-D3": -0.64, "HSE06-D3": -0.8, "ωB97M-V": -0.71}, {"member": "HCl", "note": "0.9 per nm²; Cl bonded to the surface's Ti at 2.85 Å, hydrogen-bonded; its class is unchecked against measurements", "r²SCAN+rVV10": -0.59, "rev-vdW-DF2": -0.49, "RPBE-D3": -0.44, "HSE06-D3": -0.57, "ωB97M-V": -0.53}], "agreement": {"margin": 0.05, "all methods": {"on_each_member's_sign": {"agree": 3, "disagree": 0}, "on_each_pair's_order": {"agree": 3, "disagree": 0}}, "rev-vdW-DF2 against r²SCAN+rVV10": {"on_each_member's_sign": {"agree": 3, "disagree": 0}, "on_each_pair's_order": {"agree": 3, "disagree": 0}, "mean_difference": 0.0833, "mean_absolute_difference_as_percent_of_the_mean_size": 14.9, "mean_absolute_difference_in_changes_between_members_as_percent_of_their_mean_size": 9.8}, "RPBE-D3 against r²SCAN+rVV10": {"on_each_member's_sign": {"agree": 3, "disagree": 0}, "on_each_pair's_order": {"agree": 3, "disagree": 0}, "mean_difference": 0.1, "mean_absolute_difference_as_percent_of_the_mean_size": 17.9, "mean_absolute_difference_in_changes_between_members_as_percent_of_their_mean_size": 26.8}, "HSE06-D3 against r²SCAN+rVV10": {"on_each_member's_sign": {"agree": 3, "disagree": 0}, "on_each_pair's_order": {"agree": 3, "disagree": 0}, "mean_difference": -0.04, "mean_absolute_difference_as_percent_of_the_mean_size": 9.5, "mean_absolute_difference_in_changes_between_members_as_percent_of_their_mean_size": 26.8}, "ωB97M-V against r²SCAN+rVV10": {"on_each_member's_sign": {"agree": 3, "disagree": 0}, "on_each_pair's_order": {"agree": 3, "disagree": 0}, "mean_difference": 0.03, "mean_absolute_difference_as_percent_of_the_mean_size": 6.5, "mean_absolute_difference_in_changes_between_members_as_percent_of_their_mean_size": 17.1}}}]}